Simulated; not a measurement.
{"property": "nucleation of a metal on a surface: a small cluster", "metal": "Rh", "atoms": 2, "substrate": "bare Si(100), with buckled dimers (p(2×2))", "series": ["Rh clusters on bare Si(100), with buckled dimers (p(2×2)), by the number of atoms", "Clusters of 2 atoms on bare Si(100), with buckled dimers (p(2×2)), by the metal", "Clusters of 2 Rh atoms, by the substrate"], "slab": "The slab was cut from the bulk crystal, with 7 atomic layers and an H-capped back. The lowest 2 layers and their H are held. Its cell has 72 atoms. The p(2×2) buckling stands in for the real face's closely related c(4×2).", "method": "Plane-wave PAW DFT, with a dipole correction, a 2×2 k-mesh shifted off Γ and 0.03 eV of Gaussian smearing, from which the energies are extrapolated to none. r²SCAN+rVV10 (cutoff 510 eV) chose the structures. PBEsol (510 eV) and rev-vdW-DF2 (510 eV) relaxed those again wherever they give a value, with no wider search. All are on r²SCAN+rVV10's lattice. HSE06+D3(BJ) (510 eV) gives single points on r²SCAN+rVV10's structures. In the DFT code each final energy had a search for lower electronic states with collinear spins, which doesn't try every magnetic order. There is no spin–orbit, zero-point or thermal term, and no vibrations were calculated. The free atom is in each method's lowest state, which needn't be the real atom's.", "search": "The learned potentials PET-MAD-S v1.6.0 and PET-OMat-S v1.0.0 (with D3) and a third one relaxed 486 random, grown and altered starts, some of them as deep as the lone adatom, and any that split or came within 4.3 Å of its periodic image was dropped. r²SCAN+rVV10 at 450 eV on a 1×1 k-mesh shifted off Γ began to relax 16 of their low structures, and went on with 6, of which 3 had the full settings. A potential also chose some of the relaxations' steps, but every structure here ends on DFT's own forces (at most 0.06 eV/Å, or 0.08 in the other relaxed methods). In PBEsol the lone adatom is a lower one, at another site or spin than the one that is printed, from a separate search for its diffusion in the same cell. The clusters had no such search, so that is left out of the agreement on the binding's sign.", "definitions": "On the learned potentials most of this metal's clusters break bonds of this surface, so flat and heaped ones aren't compared. The energies are of the lowest structure that was met by relaxing clusters onto the surface, and include any reaction, so the binding against free atoms is only a lower bound. A positive binding is a gain.", "known_errors": "This method missed our own marks against measurements. In r²SCAN+rVV10, dimers' binding on metals had a median error of 47% (0.09 eV; always guessing the measured median gives 34%), too strong in 6 of 14, with the right sign in 10 of 11 changes over 0.1 eV. Lone atoms' binding, nearly all on metals, had a median error of 26% (0.53 eV; always guessing the measured median gives 15%), too strong in 21 of 26, with the right sign in 48 of 62 changes over 0.1 eV. Whether the flat cluster of six is the lower gave the observed wetting in 50 of 59 pairs, and wrongly said 'wets' in 9 and 'does not wet' in 0, while guessing that metals alone are wetted gets 50. No nitride, silica or passivated face was among these. A search of twice the effort from another seed, on 5 random pairs of this sort, ended over 0.1 eV lower for 3 of 10 structures and as much higher for 1 (by at most 0.6 eV, or 4% of that one's binding against free atoms).", "doubts": ["Some of these results are doubtful; see the notes after them."], "energies_eV": {"binding per atom, against lone adatoms": {"r²SCAN+rVV10": 0.42, "PBEsol": 0.4, "rev-vdW-DF2": 0.48, "HSE06+D3(BJ)": 0.47}, "energy per atom over the bulk metal": {"r²SCAN+rVV10": 0.05, "PBEsol": -0.34, "rev-vdW-DF2": 0.06}, "binding per atom, against free atoms": {"r²SCAN+rVV10": 5.74, "PBEsol": 7.02, "rev-vdW-DF2": 6.06, "HSE06+D3(BJ)": 5.24}}, "agreement_on_the_sign": {"binding per atom, against lone adatoms": "all 3 methods agree"}, "structures_in_r²SCAN+rVV10": {"surface_cell_ang": [[10.87, 0.0], [0.0, 10.87]], "lowest": {"shape": "a line", "distances_between_neighbours_ang": [2.85], "each_atom's_nearest_in_the_slab_ang": ["Si 2.37, Si 2.42, Si 2.43, Si 2.54, Si 2.57, Si 2.58", "Si 2.39, Si 2.39, Si 2.47, Si 2.48, Si 2.50, Si 2.53"], "heights_over_the_clean_slab's_highest_atom_but_H_ang": [-1.61, -2.88], "slab_bonds_parted": {"Si–Si": 1}, "largest_move_of_a_slab_atom_but_H_ang": 0.99, "bader_charge_e": -1.55, "atoms'_Hirshfeld_moments_muB": [0.0, 0.0], "moment_of_the_cell_muB": 0.0, "highest_filled_and_lowest_empty_level_on_the_mesh_from_the_vacuum_eV": [-4.94, -4.51], "binding_within_the_cluster_lifted_off_and_frozen_eV": 1.63, "binding_of_that_frozen_cluster_to_the_slab_eV": 9.85, "distance_to_its_periodic_image_ang": 9.0, "atoms_from_its_middle_ang": ["Rh 1.05 -0.74 0.63", "Rh -1.05 0.74 -0.63"], "nearest_slab_atoms_ang": ["Si -0.67 -1.76 -0.63", "Si -3.43 0.77 -0.49", "Si -2.01 2.42 -2.03", "Si 2.10 1.17 -0.43", "Si 2.70 -2.30 1.49", "Si -1.38 -0.50 1.47", "Si -1.16 1.79 1.60", "Si 0.82 -0.35 -1.89", "Si 0.68 -3.25 0.68", "Si 3.58 -0.24 0.78", "Si -0.64 1.00 -3.31", "Si 0.78 2.72 0.77", "Si -0.70 3.85 -0.72"]}}, "states_in_HSE06+D3(BJ)": {"lowest": {"moment_of_the_cell_muB": 0.0, "highest_filled_and_lowest_empty_level_on_the_mesh_from_the_vacuum_eV": [-5.07, -4.33]}, "clean slab": {"band_edges_from_the_vacuum_on_a_2x2_mesh_through_Gamma_eV": [-5.52, -4.79]}}, "lone_adatom": {"binding_against_the_free_atom_eV": {"r²SCAN+rVV10": 5.32, "PBEsol": 6.62, "rev-vdW-DF2": 5.58, "HSE06+D3(BJ)": 4.78}, "in_r²SCAN+rVV10": {"each_atom's_nearest_in_the_slab_ang": ["Si 2.25, Si 2.44, Si 2.44, Si 2.46, Si 2.46, Si 2.57"], "heights_over_the_clean_slab's_highest_atom_but_H_ang": [-1.64], "largest_move_of_a_slab_atom_but_H_ang": 0.15, "bader_charge_e": -0.82, "atoms'_Hirshfeld_moments_muB": [0.0], "moment_of_the_cell_muB": 0.0, "work_function_eV": 5.14}}, "free_atom's_unpaired_electrons": {"r²SCAN+rVV10": 3.0, "PBEsol": 3.0, "rev-vdW-DF2": 3.0, "HSE06+D3(BJ)": 3.0}, "bulk_metal_cohesive_energy_eV": {"r²SCAN+rVV10": 5.79, "PBEsol": 6.67, "rev-vdW-DF2": 6.11}, "clean_slab_in_r²SCAN+rVV10": {"band_edges_from_the_vacuum_on_a_2x2_mesh_through_Gamma_eV": [-5.36, -4.98]}, "notes_on_the_results": {"doubts": ["The lone adatom lies 1.6 Å below the slab's highest atom but H, and so in the surface or a hollow of it.", "An atom of the lowest cluster lies 2.9 Å below the slab's highest atom but H, and so in the surface or a hollow of it.", "The cluster that the energies use lies wholly beneath the slab's top layer, so they say nothing of how the metal binds to this surface or wets it.", "On the learned potentials, bonds of the slab parted under 84% of the clusters of four that were let down on it. Such structures are many, so a lower one may well have been missed, for the lone adatom too.", "The program questioned the state or energy of the lone adatom in HSE06+D3(BJ) (dispersion_reference_change), the lowest cluster in HSE06+D3(BJ) (dispersion_reference_change) and the clean slab in HSE06+D3(BJ) (dispersion_reference_change)."]}, "run_times": ["relaxations with a learned potential, and not DFT, 3 runs (73 to 74 atoms): 7 to 10 s each on one shared H100.", "search for a cluster's structures on the learned potential PET-MAD-S v1.6.0, 2 runs (73 to 74 atoms): 291 to 1,115 s each on 8 vCPUs (AMD EPYC).", "search for a cluster's structures on the learned potential PET-OMat-S v1.0.0, 2 runs (73 to 74 atoms): 233 to 421 s each on 8 vCPUs (AMD EPYC).", "r²SCAN+rVV10 points of a first look at a cluster, in the DFT code, 9 runs (73 to 74 atoms): 135 to 265 s each on 8 vCPUs (AMD EPYC, Intel Xeon).", "r²SCAN+rVV10 points of a first look at a cluster (first steps chosen on PET-MAD-S v1.6.0, corrected to them), in the DFT code, 7 runs (73 to 74 atoms): 136 to 361 s each on 8 vCPUs (AMD EPYC, Intel Xeon).", "r²SCAN+rVV10 points of a first look at a cluster (first steps chosen on PET-OMat-S v1.0.0, corrected to them), in the DFT code, 4 runs (73 to 74 atoms): 117 to 255 s each on 8 vCPUs (AMD EPYC, Intel Xeon).", "r²SCAN+rVV10 points that relax a cluster (first steps chosen on PET-OMat-S v1.0.0, corrected to them), in the DFT code, 3 runs (73 to 74 atoms): 74 to 264 s each on 8 vCPUs (Intel Xeon).", "r²SCAN+rVV10 points that relax a cluster, in the DFT code, 4 runs (73 to 74 atoms): 25 to 275 s each on 8 vCPUs (Intel Xeon).", "r²SCAN+rVV10 points that relax a cluster, with the search for lower states, in the DFT code (74 atoms): 288 s on 16 vCPUs (AMD EPYC).", "r²SCAN+rVV10 points that relax a cluster, with the search for lower states (first steps chosen on PET-OMat-S v1.0.0, corrected to them), in the DFT code, 3 runs (73 to 74 atoms): 219 to 692 s each on 16 vCPUs (AMD EPYC, Intel Xeon).", "search for a cluster's structures at the lone adatom's depth, on the learned potential PET-MAD-S v1.6.0, 2 runs (74 atoms): 65 to 95 s each on 16 vCPUs (AMD EPYC, Intel Xeon).", "search for a cluster's structures at the lone adatom's depth, on the learned potential PET-OMat-S v1.0.0, 2 runs (74 atoms): 46 to 50 s each on 16 vCPUs (Intel Xeon).", "r²SCAN+rVV10 points of a first look at a cluster (first steps chosen on PET-MAD-S v1.6.0, corrected to them), in the DFT code, 2 runs (74 atoms): 20 to 23 s each on one H100.", "r²SCAN+rVV10 points of a first look at a cluster (first steps chosen on PET-OMat-S v1.0.0, corrected to them), in the DFT code (74 atoms): 17 s on one H100.", "PBEsol points that relax a cluster, with the search for lower states (first steps chosen on PET-OMat-S v1.0.0, corrected to them), in the DFT code, 2 runs (73 to 74 atoms): 143 to 576 s each on 16 vCPUs (AMD EPYC, Intel Xeon).", "rev-vdW-DF2 points that relax a cluster, with the search for lower states (first steps chosen on PET-OMat-S v1.0.0, corrected to them), in the DFT code, 2 runs (73 to 74 atoms): 182 to 255 s each on 16 vCPUs (Intel Xeon).", "HSE06+D3(BJ) single point of a cluster on its slab, with the search for lower states, in the DFT code (74 atoms): 714 s on 32 vCPUs (Intel Xeon).", "r²SCAN+rVV10 single points of a cluster lifted off its slab, with the search for lower states, in the DFT code (2 atoms): 592 s on 8 vCPUs (Intel Xeon).", "r²SCAN+rVV10 relaxation of a clean slab (72 atoms): 71 s on 16 vCPUs (AMD EPYC).", "test of whether clusters break a slab's bonds, on the learned potential PET-MAD-S v1.6.0 (76 atoms): 248 s on 4 vCPUs (AMD EPYC).", "test of whether clusters break a slab's bonds, on the learned potential PET-OMat-S v1.0.0 (76 atoms): 181 s on 4 vCPUs (AMD EPYC).", "drawing of a cluster's random starts, 5 runs (73 to 75 atoms): 2 to 3 s each on 4 vCPUs (AMD EPYC).", "r²SCAN+rVV10 points that relax a cluster (first steps chosen on PET-MAD-S v1.6.0, corrected to them), in the DFT code, 2 runs (73 atoms): 118 to 227 s each on 8 vCPUs (AMD EPYC, Intel Xeon).", "PBEsol relaxation of a clean slab, 2 runs (72 atoms): 16 to 53 s each on 16 vCPUs (AMD EPYC).", "rev-vdW-DF2 relaxation of a clean slab, 2 runs (72 atoms): 32 to 65 s each on 16 vCPUs (AMD EPYC).", "HSE06+D3(BJ) single point of a cluster on its slab, with the search for lower states, in the DFT code (73 atoms): 29 s on one H200.", "r²SCAN+rVV10 single point of a clean slab, with the search for lower states, in the DFT code (72 atoms): 67 s on 16 vCPUs (AMD EPYC).", "r²SCAN+rVV10 states of a free atom in the DFT code (1 atoms): 51 s on 8 vCPUs (AMD EPYC).", "r²SCAN+rVV10 relaxation of a bulk metal in the DFT code (1 atoms): 11 s on 8 vCPUs (AMD EPYC).", "r²SCAN+rVV10 single point of a clean slab, for its band edges, in the DFT code (72 atoms): 10 s on one H200.", "PBEsol single point of a clean slab, with the search for lower states, in the DFT code (72 atoms): 50 s on 16 vCPUs (AMD EPYC).", "PBEsol states of a free atom in the DFT code (1 atoms): 18 s on 8 vCPUs (AMD EPYC).", "PBEsol relaxation of a bulk metal in the DFT code (1 atoms): 8 s on 8 vCPUs (AMD EPYC).", "rev-vdW-DF2 single point of a clean slab, with the search for lower states, in the DFT code (72 atoms): 58 s on 16 vCPUs (AMD EPYC).", "rev-vdW-DF2 states of a free atom in the DFT code (1 atoms): 38 s on 8 vCPUs (AMD EPYC).", "rev-vdW-DF2 relaxation of a bulk metal in the DFT code (1 atoms): 8 s on 8 vCPUs (AMD EPYC).", "HSE06+D3(BJ) single point of a clean slab, with the search for lower states, in the DFT code (72 atoms): 29 s on one H100.", "HSE06+D3(BJ) states of a free atom in the DFT code (1 atoms): 57 s on 8 vCPUs (AMD EPYC).", "HSE06+D3(BJ) single point of a clean slab, for its band edges, in the DFT code (72 atoms): 12 s on one H200."]}